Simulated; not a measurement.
{"formula": "K2MgPt2O6", "space_group": "C2/m", "property": "elastic stiffness", "method": {"name": "r²SCAN, from the stresses under strains of about 1% with the atoms relaxed, at 0 K", "program": "dft", "known_error": "In our tests of r²SCAN on semiconductors and insulators without moments, the bulk modulus was typically 6% from the measured one (167 crystals), and the shear modulus 4%, mostly too high (57)."}, "notes": ["The constants are the independent ones, in Voigt's notation, with x along a and y in the plane of a and b.", "The first three moduli are a polycrystal's, as Hill's means of Reuss's and Voigt's bounds, and they give the sound speeds and the Debye temperature. The hydrostatic bulk modulus is a single crystal's, in the limit of zero pressure. The minimum conductivity is Cahill's estimate of what vibrations alone would carry in the same solid fully disordered, at high temperature, and isn't the crystal's.", "An elastically stable crystal can still have unstable vibrations.", "The values leave out spin–orbit coupling.", "The remaining notes are on the crystal's structure and ground state.", "In our tests on compounds of Rh, Ir, Pd, Pt or Au with oxygen or a halogen, the gap in r²SCAN was typically 30 to 50% narrower than HSE06's, which may itself be too wide.", "With spin–orbit coupling a gap in r²SCAN is usually too narrow, so it needn't be nearer the real one than the gap without."], "structure": {"cell": {"a": 5.352, "b": 9.354, "c": 6.301, "beta": 106.42}, "sites": [["K", "4g", 0, 0.1653, 0], ["Mg", "2c", 0, 0, 0.5], ["Pt", "4h", 0, 0.334, 0.5], ["O", "4i", 0.2845, 0, 0.3319], ["O", "8j", 0.2246, 0.1709, 0.6674]], "relaxed_in": "r²SCAN", "starting_structure": "a guess, made by putting other elements into another crystal's structure, and relaxing or resizing it with learned potentials"}, "values": {"bulk_modulus_GPa": 93.6, "shear_modulus_GPa": 48.2, "young_modulus_GPa": 123, "poisson_ratio": 0.28, "elastically_stable": true, "elastic_constants_GPa": {"C11": 218, "C12": 71.3, "C13": 44.8, "C22": 215, "C23": 43.7, "C33": 127, "C44": 31.7, "C55": 30.2, "C66": 73.6, "C15": -12.4, "C25": 15.7, "C35": 1.5, "C46": 12.1}, "density_g_per_cm3": 6.46, "hydrostatic_bulk_modulus_GPa": 89.4, "bulk_modulus_bounds_GPa": [89.4, 97.8], "shear_modulus_bounds_GPa": [42.5, 53.8], "universal_anisotropy_index": 1.4, "bulk_over_shear_modulus": 1.94, "young_moduli_along_x_y_z_GPa": [176, 172, 114], "linear_compressibilities_along_x_y_z_per_TPa": [2.43, 2.66, 6.1], "longitudinal_sound_speed_km_per_s": 4.94, "transverse_sound_speed_km_per_s": 2.73, "mean_sound_speed_km_per_s": 3.04, "debye_temperature_K": 378, "minimum_lattice_thermal_conductivity_W_per_m_K": 1.0}, "ground_state": {"method": "r²SCAN", "program": "dft", "energy_above_hull_meV_per_atom": 0, "magnetic_order": "none"}, "run_times": {"this_property": ["r²SCAN relaxation in a fixed cell for the elastic constants, 9 runs (11 atoms, 120 k-points): from 4 s (3 steps) to 24 s (5 steps) on 16 vCPUs, summing to 2.1 min."]}}